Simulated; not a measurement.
{"material": "P-3m1 Bi₄GeTe₇(0001) on C2/c Bi₂Ti₄O₁₁(100)", "family": "junctions of semiconductors and insulators", "design": {"substrate": "Bi2Ti4O11", "film": "Bi4GeTe7", "fit": 1}, "method": "Our DFT code. r²SCAN+rVV10 with PAW at 480 eV and a dipole correction, on two stoichiometric slabs that meet at one interface, in vacuum. A metal's slab is about 12 Å thick, and another's about 18 to 22 Å, or less in the densest crystals. The learned potential PET-MAD, with D3, thins the strained film, relaxes each slab's far face, and searches the placings of a few stored endings. It moves a magnetic metal, and some other magnets, only as a whole, and those thin as a usual metal does. For up to three pairs of endings, DFT then relaxes up to 6 Å on each side of the interface, with the rest of the film rigid, and the same atoms of each slab alone. The values are those of the pair with the highest work of separation less the cost of its two cuts, which is the potential's less what the bare slabs gain in DFT. Band edges are the unstrained bulk crystals' in HSE06, plus spin–orbit shifts from r²SCAN in VASP where an element is as heavy as Cu (in a magnet, only with Se, Br, Te or I). They are lined up by the atoms' potentials in each slab's middle, and followed to the interface along any field there. Where a metal's carriers enter r²SCAN's own bands, they are read just behind the relaxed atoms. The crystals were relaxed once beforehand in VASP's r²SCAN+rVV10, and PET-MAD ranked their faces.", "check_against_measurements": {"summary": "The valence offsets were compared with published measurements on 103 pairs, whatever face was measured, and the conduction offsets on 40, many of them derived from measured gaps. They were 0.91 and 0.93 eV off (root mean square). Half of the valence offsets were within 0.38 eV, but 19 missed by over 1 eV, and the worst by 3.9 eV. Sorted afterwards, those with a face that is said to be made neutral by a partly filled plane, or with a warning of a field, did no better than predicting no change, and those with a gap of over 6 eV were about 1.2 eV off. The work and the dipole are unchecked. About a fifth of the library was added after this comparison: most of its magnets, ordered alloys and semimetals, every crystal of over 24 atoms, and those with Pr, Nd or a noble gas.", "properties": {"valence offset": {"bar": "missed, with a mean error in a change of 0.92 eV, against a bar of 0.35 and 1.76 for predicting no change", "least_change_taken_as_resolved": "0.95 eV"}, "conduction offset": {"bar": "missed, with a mean error in a change of 0.70 eV, against a bar of 0.35 and 1.42 for predicting no change", "least_change_taken_as_resolved": "0.95 eV"}}}, "known_limit": "Our DFT code often warns that a k-mesh, which is shifted off Γ, lacks the crystal's symmetry. For 107 bulk crystals with that warning, the HSE06 gaps were within 0.1 eV of VASP's. Its effect on the slabs is untested.", "no_result": "The band edges of bulk Bi₄GeTe₇ couldn't be calculated, so no DFT was run on the interface. The electrons did not reach self-consistency.", "run_times": ["r²SCAN+rVV10 potentials and edges of a bulk crystal in our DFT code, 2 runs (12 to 34 atoms): 7 to 15 s each on 16 vCPUs (AMD EPYC).", "HSE06 band edges of a bulk crystal in our DFT code (34 atoms): 14 s on 60 vCPUs (AMD EPYC).", "HSE06 band edges of a bulk crystal in our DFT code (12 atoms): 29 s on 16 vCPUs (AMD EPYC).", "structure search with the learned potential PET-MAD and D3 (288 atoms): 971 s on 16 vCPUs (AMD EPYC)."]}